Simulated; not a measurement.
{"formula": "K2HgF5", "space_group": "C2/c", "property": "effective masses", "method": {"name": "r²SCAN without spin–orbit coupling or phonons, as the bare bands' conductivity masses, averaged over each edge's carriers at 300 K", "program": "The DFT code and BoltzTraP2 26.3.1"}, "notes": ["A carrier's mass is the harmonic mean over directions.", "The distance to the next band is the least at one k-point, among the states within 0.1 eV of the edge.", "The masses are averaged over magnetic domains.", "Spin–orbit coupling on its heavy atoms can change the masses markedly.", "The moments are held in their order, which a real crystal may have lost at 300 K. Another order, even of nearly the same energy, can halve or double a heavy mass.", "Values are capped at 50 mₑ. A heavier mass is only rough, and the interpolation's noise can make it far too light.", "The remaining notes are on the crystal's structure and ground state.", "r²SCAN can choose the wrong magnetic order, or give one to a crystal that really has none."], "caution": "Some of these results are doubtful; see the notes after them.", "structure": {"cell": {"a": 12.239, "b": 5.912, "c": 8.721, "beta": 110.26}, "sites": [["K", "8f", 0.1663, 0.4607, 0.3338], ["Hg", "4a", 0, 0, 0], ["F", "4e", 0, 0.1577, 0.25], ["F", "8f", 0.13, 0.249, 0.5964], ["F", "8f", 0.1364, 0.2246, 0.034]], "relaxed_in": "r²SCAN", "starting_structure": "a guess, made by putting other elements into another crystal's structure, and relaxing or resizing it with learned potentials"}, "values": {"electron_mass_mₑ": 24, "electron_masses_by_direction_mₑ": {"along a": 10, "along b": 39, "normal to the ab plane": "over 50"}, "electron_density_of_states_mass_mₑ": 15, "effective_density_of_conduction_states_at_300_K_per_cm3": 1.4e+21, "distance_to_the_next_conduction_band_of_its_spin_eV": 0.0, "hole_mass_mₑ": 2.6, "hole_masses_by_direction_mₑ": {"along c": 0.87, "normal to the bc plane": "over 50", "along b": "over 50"}, "hole_density_of_states_mass_mₑ": 8.4, "effective_density_of_valence_states_at_300_K_per_cm3": 6.1e+20, "distance_to_the_next_valence_band_of_its_spin_eV": 0.21}, "ground_state": {"method": "r²SCAN", "program": "dft", "energy_above_hull_meV_per_atom": 0, "magnetic_order": "antiferromagnetic"}, "notes_on_the_results": {"notes": ["Electrons: 10.0 mₑ along a, 38.7 along b and 900 normal to the ab plane, with a harmonic mean of 23.6. Their density-of-states mass, with all bands and valleys, is 14.5 mₑ. At the edge's own wavevector, the next band of its spin lies 0.05 eV higher. Among the states within 0.1 eV of the edge, that vertical distance falls to zero.", "Holes: 0.87 mₑ along c, 2300 normal to the bc plane and 5600 along b, with a harmonic mean of 2.61. Their density-of-states mass, with all bands and valleys, is 8.43 mₑ. At the edge's own wavevector, the next band of its spin lies 0.22 eV lower. Among the states within 0.1 eV of the edge, that vertical distance falls to about 0.21 eV.", "The gap of these bands, 0.41 eV, is well under HSE06's, 1.55, so their edges may be other states than the real ones, or have other shapes.", "The magnetic cell is twice as large as the crystal's primitive cell. That folds the bands, so the next band can be the same one, brought from another wavevector.", "The remaining notes are on the crystal's structure and ground state.", "Learned potentials relaxed some other structures of this formula and put them higher, and DFT didn't calculate them, so one may still be lower.", "The ground state's band edges weren't searched for again with spin–orbit coupling, so its gap with that may be too wide.", "In r²SCAN, a gap as narrow as this crystal's is often half the real one, or less."], "on_the_method": {"known_error": "We have no test on magnets or on bands as narrow as its electrons', whose masses depend strongly on the functional, and whose real carriers often hop as small polarons."}}, "run_times": {"this_property": ["r²SCAN single point with band energies, 6 runs (32 atoms, 120 k-points, spin-polarised): from 25 s (bands at 2 k-points) to 6.3 min (bands at 272 k-points) on 16 vCPUs, summing to 17 min.", "BoltzTraP2, band interpolation and Boltzmann transport (32 atoms, 8 bands, 584 irreducible k-points): 7 s on 4 vCPUs (Intel Xeon).", "Together these used 4.5 vCPU-hours."]}}